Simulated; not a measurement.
{"formula": "ScPd2In7", "space_group": "I4/mmm", "property": "Bader charges", "method": {"name": "r²SCAN, with Bader's analysis of the density", "program": "our DFT code", "known_error": "In our tests on over 100 crystals, our DFT code's and VASP's mean charges of an element differed by 0.01 e in the median, and by about 0.3 e at most, in perchlorates, where our DFT code's match a calculation with all the electrons."}, "notes": ["Sites are numbered by element in the order of the structure's list, and are given only where an element's atoms differ by 0.05 e or more.", "A Bader charge is not an oxidation state: in a salt it's usually smaller, and in an alloy it also counts how the atoms share the space.", "Our own script averages the atoms' charges, and gives any maximum of the density on a bond between two like atoms of a non-metal or metalloid to those atoms.", "Electrons between the atoms, as in an electride, count as an atom's unless the density has a maximum there."], "values": {"mean_charges_e": {"Sc": 1.39, "Pd": -0.91, "In": 0.06}, "charges_of_unlike_sites_e": {"In1": -0.46, "In2": 0.46, "In3": 0.0}, "mean_basin_volumes_Å3": {"Sc": 13.2, "Pd": 21.6, "In": 23.5}}, "structure": {"cell": {"a": 4.543, "c": 21.395}, "sites": [["Sc", "2a", 0, 0, 0], ["Pd", "4e", 0, 0, 0.1723], ["In", "2b", 0, 0, 0.5], ["In", "4d", 0, 0.5, 0.25], ["In", "8g", 0, 0.5, 0.1027]], "relaxed_in": "r²SCAN", "starting_structure": "a guess, made by putting other elements into another crystal's structure, and relaxing or resizing it with learned potentials"}, "ground_state": {"method": "r²SCAN", "program": "our DFT code", "energy_above_hull_meV_per_atom": 0, "magnetic_order": "none"}, "run_times": {"this_property": ["Our DFT code, r²SCAN single point with Bader charges (10 atoms, 512 k-points): 37 s on 4 vCPUs (AMD EPYC)."]}}